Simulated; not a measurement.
{"series": "The 180° wall on (010), with the tetragonal pattern reversed and the polar layers in register, which is locally Pbca, moving so that the threefold oxygens pass through the cations' plane, into the next tetrahedron along c, in Hf₀.₅Zr₀.₅O₂ (ordered, in planes that alternate along c), with N in place of O, with a charge of −1, at (0.25, 0.25, 0.25) of the non-polar parent's cell", "what_changes": "the biaxial strain", "about": "These values are gathered from the members' own records, and the series may have further members that aren't given here. A pair of members is compared in the methods that have both. The methods disagree on it if two put it in opposite orders, each by more than any stated margin, and it's otherwise too close to tell if one is within that margin. Signs are counted likewise. A percentage is null where the mean size is within the margin. Agreement between methods doesn't show that they're right.", "quantities": [{"quantity": "the defect's binding energy to the wall, in eV", "methods_and_checks": ["Plane-wave PAW DFT at 0 K in the DFT code. The structures are r²SCAN+rVV10's, and the other methods are single points on those, scaled to their own lattices. No measured binding energy was found. In cells of 1.5 to 2.25 times the area, those of 54 cases in wurtzites changed on average by 7% of their mean size (one more took another form), three in PbTiO₃ by 27% and nine in HfO₂ by 23%."], "members": [{"member": "0%", "r²SCAN": 0.014, "LDA": 0.009, "HSE06": 0.023}, {"member": "+1%", "r²SCAN": 0.035, "LDA": 0.009, "HSE06": 0.046}]}, {"quantity": "the barrier of the step through the defect, as the mean of its two directions, less the clean wall's, in eV", "methods_and_checks": ["Plane-wave PAW DFT at 0 K in the DFT code. The structures are r²SCAN+rVV10's, and the other methods are single points on those, scaled to their own lattices. These barriers are for a periodic cell, and none has been checked against a measurement. In AlN eight defects' effects on one changed by 100% of their mean size, on average, in a cell of twice the area."], "members": [{"member": "0%", "r²SCAN+rVV10": 0.019, "r²SCAN": 0.02, "PBEsol": 0.023}, {"member": "+1%", "r²SCAN+rVV10": 0.016, "r²SCAN": 0.017, "PBEsol": 0.02, "LDA": 0.02, "HSE06": 0.018}]}, {"quantity": "the highest climb to pass the defect, in the harder direction, less the clean wall's barrier, in eV", "methods_and_checks": ["Plane-wave PAW DFT at 0 K in the DFT code. The structures are r²SCAN+rVV10's, and the other methods are single points on those, scaled to their own lattices. These barriers are for a periodic cell, and none has been checked against a measurement. In AlN eight defects' effects on one changed by 100% of their mean size, on average, in a cell of twice the area."], "members": [{"member": "0%", "r²SCAN+rVV10": 0.102, "r²SCAN": 0.101, "PBEsol": 0.098, "LDA": 0.103, "HSE06": 0.108}, {"member": "+1%", "r²SCAN+rVV10": 0.097, "r²SCAN": 0.104, "PBEsol": 0.093, "LDA": 0.092, "HSE06": 0.111}], "agreement": {"margin": 0.02, "all methods": {"on_each_member's_sign": {"agree": 2, "disagree": 0}, "on_each_pair's_order": {"agree": 0, "disagree": 0, "too_close_to_tell": 1}}, "r²SCAN against r²SCAN+rVV10": {"on_each_member's_sign": {"agree": 2, "disagree": 0}, "on_each_pair's_order": {"agree": 0, "disagree": 0, "too_close_to_tell": 1}, "mean_difference": 0.003, "mean_absolute_difference_as_percent_of_the_mean_size": 4.0, "mean_absolute_difference_in_changes_between_members_as_percent_of_their_mean_size": null}, "PBEsol against r²SCAN+rVV10": {"on_each_member's_sign": {"agree": 2, "disagree": 0}, "on_each_pair's_order": {"agree": 0, "disagree": 0, "too_close_to_tell": 1}, "mean_difference": -0.004, "mean_absolute_difference_as_percent_of_the_mean_size": 4.0, "mean_absolute_difference_in_changes_between_members_as_percent_of_their_mean_size": null}, "LDA against r²SCAN+rVV10": {"on_each_member's_sign": {"agree": 2, "disagree": 0}, "on_each_pair's_order": {"agree": 0, "disagree": 0, "too_close_to_tell": 1}, "mean_difference": -0.002, "mean_absolute_difference_as_percent_of_the_mean_size": 3.0, "mean_absolute_difference_in_changes_between_members_as_percent_of_their_mean_size": null}, "HSE06 against r²SCAN+rVV10": {"on_each_member's_sign": {"agree": 2, "disagree": 0}, "on_each_pair's_order": {"agree": 0, "disagree": 0, "too_close_to_tell": 1}, "mean_absolute_difference_as_percent_of_the_mean_size": 10.1, "mean_absolute_difference_in_changes_between_members_as_percent_of_their_mean_size": null}}}]}